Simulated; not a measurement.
{"property": "nucleation of a metal on a surface: a small cluster, flat against heaped", "metal": "Zn", "atoms": 3, "substrate": "α-cristobalite SiO₂(101) with 2.4 OSiMe₃ and 2.4 OH per nm²", "series": ["Zn clusters on α-cristobalite SiO₂(101) with 2.4 OSiMe₃ and 2.4 OH per nm², by the number of atoms", "Clusters of 3 atoms on α-cristobalite SiO₂(101) with 2.4 OSiMe₃ and 2.4 OH per nm², by the metal", "Clusters of 3 Zn atoms, by the substrate"], "slab": "The slab was cut from the bulk crystal, with two sheets of tetrahedra. Its lowest layers are held at the bulk's places, and their cut bonds are capped with H. Its top was annealed with the learned potential PET-MAD-S 1.6, and r²SCAN+rVV10 then chose among several forms. SiMe₃ took the place of H in half of the silanols. Its cell has 160 atoms. The groups are crowded, and this is one of several ways to place them.", "method": "Plane-wave PAW DFT, with a dipole correction, a 2×2 k-mesh and 0.03 eV of Gaussian smearing, from which the energies are extrapolated to none. r²SCAN+rVV10 (cutoff 570 eV) chose the structures. PBEsol (510 eV) and rev-vdW-DF2 (510 eV) relaxed those again wherever they give a value, with no wider search. All are on r²SCAN+rVV10's lattice. In the DFT code each final energy had a search for lower electronic states with collinear spins, which doesn't try every magnetic order. There is no spin–orbit, zero-point or thermal term, and no vibrations were calculated. The free atom is in each method's lowest state, which needn't be the real atom's.", "search": "The learned potentials PET-MAD-S v1.6.0 and PET-OMat-S v1.0.0 (with D3) and a third one relaxed 454 random, grown and altered starts, some of them as deep as the lone adatom, and any that split or came within 4.3 Å of its periodic image was dropped. r²SCAN+rVV10 at 450 eV on a 1×1 k-mesh shifted off Γ began to relax 29 of their low structures, and went on with 14, of which 3 had the full settings. A potential also chose some of the relaxations' steps, but every structure here ends on DFT's own forces (at most 0.06 eV/Å, or 0.08 in the other relaxed methods).", "definitions": "A cluster is heaped if an atom sits on top of others, or stands over 1.2 Å above one and clearly further from the slab, so an upright one counts. Any other is called flat, and can be tilted, puckered or even three-dimensional. Either may be a saddle. One under which a bond of the slab has parted counts apart, as reacted. Reactions, alloying and defects weren't searched for. But for their difference, the energies are of the lower of flat and heaped, and a positive binding is a gain.", "known_errors": "This method missed our own marks against measurements. In r²SCAN+rVV10, dimers' binding on metals had a median error of 47% (0.09 eV; always guessing the measured median gives 34%), too strong in 6 of 14, with the right sign in 10 of 11 changes over 0.1 eV. Lone atoms' binding, nearly all on metals, had a median error of 26% (0.53 eV; always guessing the measured median gives 15%), too strong in 21 of 26, with the right sign in 48 of 62 changes over 0.1 eV. Whether the flat cluster of six is the lower gave the observed wetting in 50 of 59 pairs, and wrongly said 'wets' in 9 and 'does not wet' in 0, while guessing that metals alone are wetted gets 50. No nitride, silica or passivated face was among these. A search of twice the effort from another seed, on 25 random pairs of this sort, ended over 0.1 eV lower for 8 of 129 structures and as much higher for 1 (by at most 1.2 eV, or 11% of that one's binding against free atoms). It found 6 forms that the first hadn't, and missed 3. With a denser mesh (and a metal one layer thicker) or a wider sheet, the binding per atom of 12 clusters of four against free atoms moved by at most 0.09 eV (2%). Heaped less flat moved by at most 0.11 eV (10% of its mean size), but for one case whose new search missed the lowest heap, by 2.0 eV.", "doubts": ["Some of these results are doubtful; see the notes after them."], "note": "Its flat form's atoms differ in height by 1.4 Å, so that form isn't a level layer.", "energies_eV": {"heaped less flat, for the whole cluster (positive if flat is lower)": {"r²SCAN+rVV10": -0.08, "PBEsol": -0.18, "rev-vdW-DF2": -0.04}, "binding per atom, against lone adatoms": {"r²SCAN+rVV10": 0.1, "PBEsol": 0.19, "rev-vdW-DF2": 0.02}, "binding of the last atom, against a lone adatom": {"r²SCAN+rVV10": 0.28, "PBEsol": 0.4, "rev-vdW-DF2": 0.13}, "energy per atom over the bulk metal": {"r²SCAN+rVV10": 1.36, "PBEsol": 1.33, "rev-vdW-DF2": 0.91}, "binding per atom, against free atoms": {"r²SCAN+rVV10": 0.33, "PBEsol": 0.25, "rev-vdW-DF2": 0.19}}, "agreement_on_the_sign": {"heaped less flat, for the whole cluster (positive if flat is lower)": "too close to tell, as a value is within 0.05 eV of zero", "binding per atom, against lone adatoms": "too close to tell, as a value is within 0.04 eV of zero"}, "structures_in_r²SCAN+rVV10": {"surface_cell_ang": [[12.86, 0.0], [-2.05, 12.69]], "flat": {"shape": "planar", "raised_atoms": 0, "distances_between_neighbours_ang": [2.68, 2.78], "each_atom's_nearest_in_the_slab_ang": ["H 2.71, H 2.79", "H 3.00, H 3.01, H 3.07, H 3.22, O 3.41", "H 2.46, O 2.83"], "heights_over_the_clean_slab's_highest_atom_but_H_ang": [-0.13, -1.42, -1.53], "largest_move_of_a_slab_atom_but_H_ang": 0.65, "bader_charge_e": 0.19, "atoms'_Hirshfeld_moments_muB": [0.0, 0.0, 0.0], "moment_of_the_cell_muB": 0.0, "highest_filled_and_lowest_empty_level_on_the_mesh_from_the_vacuum_eV": [-4.38, -1.85], "binding_within_the_cluster_lifted_off_and_frozen_eV": 0.21, "binding_of_that_frozen_cluster_to_the_slab_eV": 0.7, "distance_to_its_periodic_image_ang": 8.8, "atoms_from_its_middle_ang": ["Zn 0.09 0.05 0.90", "Zn -2.20 0.97 -0.39", "Zn 2.11 -1.02 -0.50"], "nearest_slab_atoms_ang": ["H 3.80 -2.13 -1.91", "H -1.54 -1.98 0.14", "H 0.79 2.75 0.94", "O 0.68 0.59 -2.34", "H -1.86 3.94 -0.09", "H -3.87 -1.11 1.01", "H 1.31 -3.91 -0.07", "H 2.93 1.53 0.94", "H 5.01 -1.72 0.31", "H 0.39 1.51 -2.23", "H -0.76 -2.21 -1.42", "O 1.48 -1.45 -3.75", "H 4.37 0.63 1.38"]}, "heaped": {"shape": "planar", "raised_atoms": 2, "distances_between_neighbours_ang": [2.7, 2.71, 2.76], "each_atom's_nearest_in_the_slab_ang": ["H 2.84, H 2.85", "H 3.18, H 3.19, H 3.45, H 3.53", "H 2.95, H 2.96, H 3.11, H 3.12, O 3.22, H 3.26, O 3.33"], "heights_over_the_clean_slab's_highest_atom_but_H_ang": [0.81, 1.03, -1.44], "largest_move_of_a_slab_atom_but_H_ang": 0.08, "bader_charge_e": 0.1, "atoms'_Hirshfeld_moments_muB": [0.0, 0.0, 0.0], "moment_of_the_cell_muB": 0.0, "highest_filled_and_lowest_empty_level_on_the_mesh_from_the_vacuum_eV": [-5.17, -2.17], "binding_within_the_cluster_lifted_off_and_frozen_eV": 0.47, "binding_of_that_frozen_cluster_to_the_slab_eV": 0.52, "distance_to_its_periodic_image_ang": 10.9, "atoms_from_its_middle_ang": ["Zn 1.14 -0.86 0.68", "Zn -0.97 0.82 0.90", "Zn -0.17 0.05 -1.58"], "nearest_slab_atoms_ang": ["H 0.72 -2.92 -1.23", "H 2.53 1.40 -0.35", "H 0.08 2.97 -1.22", "H -1.91 -1.98 -0.29", "H 2.41 0.18 -3.31", "O -1.15 2.44 -3.49", "O -0.23 0.45 -4.88"]}}, "lone_adatom": {"binding_against_the_free_atom_eV": {"r²SCAN+rVV10": 0.23, "PBEsol": 0.07, "rev-vdW-DF2": 0.17}, "in_r²SCAN+rVV10": {"each_atom's_nearest_in_the_slab_ang": ["H 2.97, H 3.05, H 3.17, H 3.23, O 3.24, O 3.36"], "heights_over_the_clean_slab's_highest_atom_but_H_ang": [-1.41], "largest_move_of_a_slab_atom_but_H_ang": 0.22, "bader_charge_e": 0.07, "atoms'_Hirshfeld_moments_muB": [0.0], "moment_of_the_cell_muB": 0.0, "highest_filled_and_lowest_empty_level_on_the_mesh_from_the_vacuum_eV": [-5.51, -0.99]}}, "free_atom's_unpaired_electrons": {"r²SCAN+rVV10": 0.0, "PBEsol": 0.0, "rev-vdW-DF2": 0.0, "HSE06+D3(BJ)": 0.0}, "bulk_metal_cohesive_energy_eV": {"r²SCAN+rVV10": 1.69, "PBEsol": 1.58, "rev-vdW-DF2": 1.1}, "clean_slab_in_r²SCAN+rVV10": {"band_edges_from_the_vacuum_on_a_2x2_mesh_through_Gamma_eV": [-6.86, -0.93]}, "other_runs": "Those of the lone adatom, the clean slab and the other references are in this pair's record of two atoms, and each smaller cluster's in its own.", "notes_on_the_results": {"doubts": ["The lone adatom lies 1.4 Å below the slab's highest atom but H, and so in the surface or a hollow of it.", "Under the flat cluster of 2, a slab atom over 4.5 Å away moved by 0.5 Å, so its energy may include a change of the surface itself.", "An atom of the flat cluster of 2 lies 1.6 Å below the slab's highest atom but H, and so in the surface or a hollow of it.", "Under the heaped cluster of 2, a slab atom over 4.5 Å away moved by 0.5 Å, so its energy may include a change of the surface itself.", "An atom of the heaped cluster of 2 lies 1.5 Å below the slab's highest atom but H, and so in the surface or a hollow of it.", "Under the flat cluster, a slab atom over 4.5 Å away moved by 0.7 Å, so its energy may include a change of the surface itself.", "An atom of the flat cluster lies 1.5 Å below the slab's highest atom but H, and so in the surface or a hollow of it.", "An atom of the heaped cluster lies 1.4 Å below the slab's highest atom but H, and so in the surface or a hollow of it.", "In r²SCAN+rVV10 the lone adatom has sunk into the surface, while 2 of the 3 atoms of the cluster that the energies use lie over 1.5 Å higher. So its bindings against lone adatoms include the cost of bringing those up, and don't say how atoms bind when they meet on top of the surface.", "The program questioned the state or energy of the flat cluster of 2 in HSE06+D3(BJ) (dispersion_reference_change) and the heaped cluster of 2 in HSE06+D3(BJ) (dispersion_reference_change)."]}, "run_times": ["relaxations with a learned potential, and not DFT, 4 runs (163 atoms): 1 to 19 s each on one shared H100.", "search for a cluster's structures on the learned potential PET-MAD-S v1.6.0 (163 atoms): 812 s on 8 vCPUs (Intel Xeon).", "search for a cluster's structures on the learned potential PET-OMat-S v1.0.0 (163 atoms): 1,596 s on 8 vCPUs (AMD EPYC).", "r²SCAN+rVV10 points of a first look at a cluster, in the DFT code, 5 runs (163 atoms): 12 to 19 s each on one H100.", "r²SCAN+rVV10 points of a first look at a cluster (first steps chosen on PET-MAD-S v1.6.0, corrected to them), in the DFT code, 16 runs (163 atoms): 20 to 39 s each on one H100.", "r²SCAN+rVV10 points of a first look at a cluster (first steps chosen on PET-OMat-S v1.0.0, corrected to them), in the DFT code, 8 runs (163 atoms): 19 to 31 s each on one H100.", "r²SCAN+rVV10 points that relax a cluster (first steps chosen on PET-MAD-S v1.6.0, corrected to them), in the DFT code, 10 runs (163 atoms): 16 to 59 s each on one H100.", "r²SCAN+rVV10 points that relax a cluster, in the DFT code, 4 runs (163 atoms): 11 to 20 s each on one H100.", "r²SCAN+rVV10 points that relax a cluster, with the search for lower states (first steps chosen on PET-MAD-S v1.6.0, corrected to them), in the DFT code (163 atoms): 38 s on one H100.", "r²SCAN+rVV10 points that relax a cluster, with the search for lower states, in the DFT code, 2 runs (163 atoms): 19 to 25 s each on one H100.", "search for a cluster's structures at the lone adatom's depth, on the learned potential PET-MAD-S v1.6.0, 2 runs (163 atoms): 252 to 303 s each on 16 vCPUs (AMD EPYC, Intel Xeon).", "search for a cluster's structures at the lone adatom's depth, on the learned potential PET-OMat-S v1.0.0, 2 runs (163 atoms): 376 to 387 s each on 16 vCPUs (AMD EPYC).", "PBEsol points that relax a cluster, with the search for lower states (first steps chosen on PET-MAD-S v1.6.0, corrected to them), in the DFT code (163 atoms): 45 s on one H100.", "rev-vdW-DF2 points that relax a cluster, with the search for lower states (first steps chosen on PET-MAD-S v1.6.0, corrected to them), in the DFT code (163 atoms): 45 s on one H100.", "r²SCAN+rVV10 single points of a cluster lifted off its slab, with the search for lower states, in the DFT code, 2 runs (3 atoms): 9 to 11 s each on one H100.", "PBEsol points that relax a cluster, with the search for lower states, in the DFT code (163 atoms): 23 s on one H100.", "rev-vdW-DF2 points that relax a cluster, with the search for lower states, in the DFT code (163 atoms): 24 s on one H100."]}